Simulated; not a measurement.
{"material": "I4/mcm W₅Si₃(100) on Pnnm RuSb₂(101)", "family": "metals on semiconductors and insulators", "design": {"substrate": "RuSb2", "film": "W5Si3", "fit": 1}, "method": "One abrupt interface between two stoichiometric slabs in vacuum, at 0 K, with the film strained to the substrate. Indices are on the axes of each space group's standard setting. Each crystal was relaxed beforehand in r²SCAN+rVV10 in VASP. The learned potential PET-MAD ranked its faces and endings, and with D3 chose the arrangement, and but for magnetic metals and some other magnets set the film's thinning and inner displacements and each slab's far face, which DFT holds as they are. r²SCAN+rVV10 in our DFT code (PAW, 480 eV, dipole correction) relaxed up to 6 Å on each side of the interface, and the same atoms of each slab alone, for up to three pairs of endings. The values are those of the pair with the highest work of separation less the cost of its two cuts, which is the potential's less what the bare slabs gain in DFT. Band edges are those of the unstrained bulk crystals in HSE06, plus any spin–orbit shift from r²SCAN in VASP, lined up by the atoms' potentials in each slab's middle, and followed to the interface along any field there.", "check_against_measurements": {"summary": "The barriers were compared with published measurements on 249 pairs, whatever face was measured and with a pair's two barriers related by its measured gap, and were 0.45 eV off for electrons and 0.53 for holes (root mean square), with the largest misses on wide gaps. Their differences between two substrates under one metal beat predicting none, though for electrons only narrowly without the gaps of over 5 eV, but those between two metals on one substrate didn't: they were 0.44 eV off against 0.38, though 70% of those measured at 0.2 eV or more had the right sign. The works were compared with those of 62 pairs, mostly from liquid drops on ceramics or glass and then raised by 28% (the median by which the solid metals' calculated surface energies exceed their liquids' measured surface tensions), and were 0.76 J/m² too high on average, most of all on nitrides, SiC and diamond, and their differences were worse than predicting none (1.04 against 0.54 J/m²). The dipole is unchecked. Where two metals' barriers were calculated to differ by 0.65 eV or more, the measured difference was typically a third of that, so a ranking of metals is the calculation's, and may not hold in real contacts. The 25 electron barriers that were calculated at 0.6 eV or less, with 1.5 eV or more for holes, were 0.5 eV too low on average. About a fifth of the library was added after this comparison: most of its magnets, ordered alloys and semimetals, every crystal of over 24 atoms, and those with Pr, Nd or a noble gas. Eleven electron barriers with those metals, seven of them Cr's, were then 0.77 eV off, or 0.43 without Cr on BN, which was 2.2 eV too low. Three more were stopped unfinished.", "properties": {"electron barrier": {"bar": "missed, with an error in a change of substrate of 0.63 eV, against a bar of 0.40 and 1.31 for predicting no change", "least_change_taken_as_resolved": "0.65 eV"}, "hole barrier": {"bar": "missed, with an error in a change of substrate of 0.80 eV, against a bar of 0.40 and 1.71 for predicting no change", "least_change_taken_as_resolved": "0.8 eV"}}, "failed": {"a barrier's change between two metals on one substrate": "an error of 0.44 eV, against a bar of 0.40 and 0.38 for predicting no change", "work of separation": "an error in a change of 1.04 J/m², against a bar of 0.45 and 0.54 for predicting no change"}}, "known_limit": "Against measurements of liquid metals on crystals with a gap, this method's works of separation did worse than predicting no change. They are those of ideal, clean faces, and can be many times the measured ones, above all on diamond, SiC and nitrides.", "warnings": ["Nothing tests how far the two crystals would react in time, or whether this interface could be grown. Other faces, endings or oxygen contents can give very different values."], "caution": "Some of these results are doubtful; see the notes after them.", "substrate": {"formula": "RuSb2", "space_group": "Pnnm", "lattice_lengths_A": [5.96, 6.696, 3.201], "face": "(101)", "cells_in_the_ending": 1, "outer_planes_before_relaxing": "Sb₂, Ru₂ at 0.5 Å, Sb₂ at 1.0 Å, Sb₂ at 2.8 Å", "on_the_relaxed_bare_face": "each element's outermost atom lies at a depth of 0.0 Å for Sb and 0.6 Å for Ru", "hse06_gap_eV": 0.52, "r2scan_rvv10_gap_without_spin_orbit_coupling_eV": 0.17, "spin_orbit_coupling_included": true, "bare_ionisation_energy_eV": 4.87, "bare_electron_affinity_eV": 4.35}, "film": {"formula": "W5Si3", "space_group": "I4/mcm", "lattice_lengths_A": [9.595, 9.595, 4.925], "face": "(100)", "cells_in_the_ending": 1, "outer_planes_before_relaxing": "W₂, Si₂ at 1.0 Å, W₂ at 1.9 Å, W₂Si₂ at 2.7 Å", "on_the_relaxed_bare_face": "each element's outermost atom lies at a depth of 0.0 Å for W and 0.5 Å for Si", "note": "The lattice lengths are the unstrained crystal's, and the bare levels the strained film's.", "bare_work_function_eV": 4.5}, "fit": "2 cells of W₅Si₃(100) on 2 of RuSb₂(101), with [001] along [1-1-1], in 90.6 Å² and 192 atoms; the film is strained by −0.7% and −3.5% in the plane and +1.7% along its normal", "values": {"electron_barrier_eV": 0.4, "hole_barrier_eV": 0.12, "work_of_separation_J_per_m2": 2.53, "shortest_distance_across_A": 2.35, "interface_dipole_eV": -0.25}, "standard_errors": {"electron_barrier_eV": 0.2, "hole_barrier_eV": 0.2, "interface_dipole_eV": 0.2}, "definitions": {"electron_barrier_eV": "The substrate's conduction edge less the Fermi level.", "hole_barrier_eV": "The Fermi level less the substrate's valence edge.", "work_of_separation_J_per_m2": "The energy to part the interface into two relaxed slabs, with the film still strained.", "shortest_distance_across_A": "The shortest distance between an atom of the substrate and one of the film.", "interface_dipole_eV": "How far joining raises the film's levels against the substrate's, from where a common vacuum level puts them.", "standard_errors": "Rough allowances for tied endings, a field in a slab, charge in r²SCAN's bands or a semimetal's gap on the k-mesh. They aren't statistical, and leave out the method's own error."}, "search": ["the learned potential PET-MAD, with D3's dispersion, relaxed 32 placings, and has a work of separation of 2.51 J/m² for this one", "RuSb₂ ends, before relaxing and in one cell of its face, in Sb₂, Ru₂ at 0.5 Å, Sb₂ at 1.0 Å, Sb₂ at 2.8 Å", "W₅Si₃ ends, before relaxing and in one cell of its face, in W₂, Si₂ at 1.0 Å, W₂ at 1.9 Å, W₂Si₂ at 2.7 Å"], "other_endings": [], "bonding": "shortest distance across 2.35 Å (Si–Ru, the film's atom first); contacts within 1.17 times their covalent radii and 0.7 Å of both atoms' shortest: Si–Ru 2.2 per nm² at 2.35–2.37 Å, W–Ru 7.7 per nm² at 2.55–3.12 Å, Si–Sb 1.1 per nm² at 2.65 Å, W–Sb 12.1 per nm² at 2.67–3.23 Å", "structure": {"cell_A": [[6.696, 6.765, 0.0], [-6.696, 6.765, 0.0], [0.0, 0.0, 50.4]], "symbols": "Sb Sb Ru Ru Sb Sb Sb Sb Ru Ru Sb Sb Sb Sb Ru Ru Sb Sb Sb Sb Ru Ru Sb Sb Sb Sb Ru Ru Sb Sb Sb Sb Ru Ru Sb Sb Sb Sb Ru Ru Sb Sb Sb Sb Ru Ru Sb Sb Sb Sb Ru Ru Sb Sb Sb Sb Ru Ru Sb Sb Sb Sb Ru Ru Sb Sb Sb Sb Ru Ru Sb Sb Sb Sb Ru Ru Sb Sb Sb Sb Ru Ru Sb Sb Sb Sb Ru Ru Sb Sb Sb Sb Ru Ru Sb Sb W W Si Si W W W W Si Si W W Si Si W W W W Si Si W W W W Si Si W W Si Si W W W W Si Si W W W W Si Si W W Si Si W W W W Si Si W W W W Si Si W W Si Si W W W W Si Si W W W W Si Si W W Si Si W W W W Si Si W W W W Si Si W W Si Si W W", "substrate_atoms": 96, "positions_from_the_learned_potential_A": [[2.38, 2.92, 6.78], [0.98, 6.3, 6.79], [0.08, 3.94, 7.34], [-3.42, 7.33, 7.34], [4.32, 4.94, 7.55], [-0.96, 8.31, 7.56], [-4.3, 8.15, 9.58], [0.96, 4.75, 9.58], [-0.01, 2.31, 10.08], [3.36, 5.7, 10.07], [-2.39, 10.07, 10.53], [5.75, 6.68, 10.53], [2.4, 6.62, 12.35], [0.95, 3.24, 12.35], [-0.0, 0.81, 12.86], [3.35, 4.19, 12.86], [-2.4, 8.53, 13.38], [-0.95, 11.91, 13.38], [2.4, 5.1, 15.17], [0.95, 1.72, 15.17], [-0.0, 6.06, 15.68], [-3.35, 9.44, 15.68], [-2.4, 7.02, 16.2], [-0.95, 10.4, 16.2], [2.4, 3.59, 17.99], [-5.75, 6.97, 17.99], [0.0, 4.54, 18.5], [-3.35, 7.93, 18.5], [4.3, 5.5, 19.02], [-0.95, 8.88, 19.02], [-4.3, 8.84, 20.81], [0.95, 5.46, 20.81], [-0.0, 3.03, 21.32], [3.35, 6.41, 21.32], [-2.4, 10.75, 21.84], [-0.95, 7.37, 21.84], [-4.22, 7.32, 23.68], [0.9, 3.98, 23.63], [0.05, 1.55, 23.98], [3.33, 4.93, 24.01], [-2.42, 9.28, 24.9], [-0.87, 12.61, 24.72], [2.33, 5.09, 26.43], [1.05, 1.66, 26.38], [-0.1, 12.98, 27.43], [-3.42, 9.59, 27.48], [-2.55, 7.05, 28.11], [-0.77, 10.35, 27.97], [2.38, 9.69, 6.78], [-5.72, 6.3, 6.79], [0.08, 10.71, 7.34], [3.27, 7.33, 7.34], [-2.37, 4.94, 7.55], [-0.96, 1.55, 7.56], [2.39, 8.15, 9.58], [0.96, 11.52, 9.58], [-0.01, 9.07, 10.08], [-3.33, 5.7, 10.07], [-2.39, 3.31, 10.53], [-0.95, 6.68, 10.53], [-4.3, 6.62, 12.35], [0.95, 10.0, 12.35], [0.0, 7.57, 12.86], [-3.35, 4.19, 12.86], [4.3, 8.53, 13.38], [-0.95, 5.15, 13.38], [-4.3, 5.1, 15.17], [0.95, 8.49, 15.17], [-0.0, 12.82, 15.68], [3.35, 9.44, 15.68], [4.3, 7.02, 16.2], [-0.95, 3.63, 16.2], [2.4, 10.35, 17.99], [0.95, 6.97, 17.99], [0.0, 11.31, 18.5], [3.35, 7.93, 18.5], [-2.4, 5.5, 19.02], [-0.95, 2.12, 19.02], [2.4, 8.84, 20.81], [0.95, 12.22, 20.81], [0.0, 9.79, 21.32], [-3.35, 6.41, 21.32], [-2.4, 3.99, 21.84], [5.75, 7.37, 21.84], [2.35, 7.31, 23.59], [0.97, 10.66, 23.69], [-0.03, 8.32, 24.09], [-3.37, 4.89, 24.25], [-2.38, 2.44, 24.51], [-0.95, 5.92, 24.9], [-4.37, 5.23, 26.78], [0.91, 8.44, 26.6], [-0.0, 6.07, 27.49], [3.38, 9.57, 26.9], [4.19, 7.12, 26.82], [-0.93, 3.64, 27.35], [3.37, 6.27, 43.62], [5.94, 7.07, 43.62], [4.21, 8.79, 42.96], [-1.6, 11.31, 42.95], [0.6, 12.47, 41.92], [2.01, 7.63, 41.92], [-0.37, 1.59, 41.19], [4.65, 6.67, 41.19], [-3.72, 4.98, 41.55], [1.3, 10.05, 41.59], [3.61, 9.4, 40.53], [-1.0, 10.7, 40.53], [-0.05, 13.12, 39.57], [2.66, 6.98, 39.58], [1.68, 11.36, 39.16], [0.93, 8.74, 39.16], [4.33, 5.31, 38.56], [4.98, 8.03, 38.56], [-0.67, 10.35, 38.04], [3.27, 9.75, 38.04], [2.32, 7.34, 37.15], [0.29, 12.77, 37.15], [1.3, 10.05, 36.4], [-3.72, 4.97, 36.4], [4.65, 6.67, 36.4], [-0.37, 1.6, 36.4], [-1.38, 11.08, 35.66], [3.99, 9.03, 35.65], [1.6, 8.07, 34.77], [1.01, 12.03, 34.75], [3.31, 6.34, 34.25], [6.0, 7.0, 34.25], [2.62, 10.42, 33.66], [-0.0, 9.68, 33.66], [4.34, 8.65, 33.22], [-1.73, 11.43, 33.21], [0.67, 12.4, 32.25], [1.94, 7.7, 32.3], [-0.35, 1.57, 31.63], [4.68, 6.64, 31.59], [-3.71, 4.98, 31.28], [1.29, 10.06, 31.32], [3.64, 9.36, 30.92], [-4.36, 7.36, 30.83], [0.04, 13.07, 29.83], [-0.76, 3.68, 30.04], [0.92, 1.96, 29.08], [4.97, 8.13, 29.14], [0.03, 2.89, 43.62], [2.6, 3.69, 43.62], [0.87, 5.41, 42.96], [-4.95, 7.92, 42.95], [-2.75, 9.08, 41.92], [-1.33, 4.25, 41.92], [2.98, 4.98, 41.19], [1.31, 3.29, 41.19], [-0.37, 8.36, 41.55], [-2.04, 6.67, 41.59], [0.27, 6.02, 40.53], [-4.35, 7.32, 40.53], [-3.4, 9.74, 39.57], [-0.69, 3.59, 39.58], [-1.67, 7.98, 39.16], [-2.42, 5.36, 39.16], [0.98, 1.93, 38.56], [1.63, 4.65, 38.56], [-4.01, 6.96, 38.04], [-0.08, 6.37, 38.04], [-1.03, 3.96, 37.15], [-3.05, 9.38, 37.15], [-2.05, 6.67, 36.4], [-0.37, 8.36, 36.4], [1.3, 3.29, 36.4], [2.98, 4.98, 36.4], [-4.73, 7.69, 35.66], [0.64, 5.65, 35.65], [-1.75, 4.68, 34.79], [-2.34, 8.65, 34.76], [-0.04, 2.96, 34.25], [2.66, 3.62, 34.25], [-0.72, 7.04, 33.66], [-3.35, 6.29, 33.67], [1.0, 5.28, 33.22], [-5.06, 8.04, 33.21], [-2.67, 9.02, 32.26], [-1.4, 4.34, 32.35], [2.98, 4.97, 31.61], [1.32, 3.27, 31.63], [-0.37, 8.37, 31.3], [-2.03, 6.66, 31.35], [0.32, 6.0, 30.88], [-1.06, 10.74, 30.83], [-3.38, 9.69, 29.88], [2.58, 7.07, 29.91], [4.17, 5.38, 29.02], [1.55, 4.66, 29.04]], "relaxed_positions_A": [[2.38, 2.92, 6.78], [0.98, 6.3, 6.79], [0.08, 3.94, 7.34], [-3.42, 7.33, 7.34], [4.32, 4.94, 7.55], [-0.96, 8.31, 7.56], [-4.3, 8.15, 9.58], [0.96, 4.75, 9.58], [-0.01, 2.31, 10.08], [3.36, 5.7, 10.07], [-2.39, 10.07, 10.53], [5.75, 6.68, 10.53], [2.4, 6.62, 12.35], [0.95, 3.24, 12.35], [0.0, 0.81, 12.86], [3.35, 4.19, 12.86], [-2.4, 8.53, 13.38], [-0.95, 11.91, 13.38], [2.4, 5.1, 15.17], [0.95, 1.72, 15.17], [0.0, 6.06, 15.68], [-3.35, 9.44, 15.68], [-2.4, 7.02, 16.2], [-0.95, 10.4, 16.2], [2.4, 3.59, 17.99], [-5.75, 6.97, 17.99], [0.0, 4.54, 18.5], [-3.35, 7.93, 18.5], [4.3, 5.5, 19.02], [-0.95, 8.88, 19.02], [-4.3, 8.84, 20.81], [0.95, 5.46, 20.81], [0.0, 3.03, 21.32], [3.35, 6.41, 21.32], [-2.4, 10.75, 21.84], [-0.95, 7.37, 21.84], [-4.22, 7.29, 23.68], [0.92, 3.95, 23.63], [0.07, 1.53, 24.0], [3.35, 4.93, 24.06], [-2.4, 9.26, 24.87], [-0.84, 12.59, 24.71], [2.29, 5.11, 26.44], [1.05, 1.74, 26.38], [-0.09, 13.04, 27.45], [-3.42, 9.65, 27.49], [-2.58, 7.12, 28.16], [-0.76, 10.38, 27.94], [2.38, 9.69, 6.78], [-5.72, 6.3, 6.79], [0.08, 10.71, 7.34], [3.27, 7.33, 7.34], [-2.37, 4.94, 7.55], [-0.96, 1.55, 7.56], [2.39, 8.15, 9.58], [0.96, 11.52, 9.58], [-0.01, 9.07, 10.08], [-3.33, 5.7, 10.07], [-2.39, 3.31, 10.53], [-0.95, 6.68, 10.53], [-4.3, 6.62, 12.35], [0.95, 10.0, 12.35], [0.0, 7.57, 12.86], [-3.35, 4.19, 12.86], [4.3, 8.53, 13.38], [-0.95, 5.15, 13.38], [-4.3, 5.1, 15.17], [0.95, 8.49, 15.17], [0.0, 12.82, 15.68], [3.35, 9.44, 15.68], [4.3, 7.02, 16.2], [-0.95, 3.63, 16.2], [2.4, 10.35, 17.99], [0.95, 6.97, 17.99], [0.0, 11.31, 18.5], [3.35, 7.93, 18.5], [-2.4, 5.5, 19.02], [-0.95, 2.12, 19.02], [2.4, 8.84, 20.81], [0.95, 12.22, 20.81], [0.0, 9.79, 21.32], [-3.35, 6.41, 21.32], [-2.4, 3.99, 21.84], [5.75, 7.37, 21.84], [2.34, 7.28, 23.58], [0.99, 10.61, 23.68], [-0.02, 8.29, 24.14], [-3.37, 4.86, 24.29], [-2.37, 2.41, 24.49], [-0.96, 5.89, 24.88], [-4.36, 5.26, 26.79], [0.96, 8.47, 26.59], [0.04, 6.15, 27.56], [3.38, 9.58, 26.89], [4.2, 7.11, 26.8], [-0.97, 3.73, 27.38], [3.36, 6.28, 43.63], [5.93, 7.08, 43.62], [4.2, 8.81, 42.97], [-1.62, 11.32, 42.96], [0.58, 12.48, 41.93], [2.0, 7.65, 41.93], [-0.38, 1.61, 41.2], [4.64, 6.68, 41.2], [-3.74, 4.99, 41.56], [1.29, 10.06, 41.6], [3.6, 9.41, 40.54], [-1.02, 10.71, 40.54], [-0.07, 13.14, 39.58], [2.65, 6.99, 39.58], [1.66, 11.38, 39.17], [0.92, 8.75, 39.17], [4.31, 5.32, 38.57], [4.96, 8.04, 38.57], [-0.68, 10.36, 38.05], [3.26, 9.76, 38.05], [2.3, 7.35, 37.16], [0.28, 12.78, 37.16], [1.29, 10.06, 36.41], [-3.74, 4.99, 36.41], [4.64, 6.68, 36.41], [-0.39, 1.61, 36.41], [-1.39, 11.09, 35.67], [3.97, 9.04, 35.66], [1.58, 8.09, 34.78], [1.01, 12.04, 34.76], [3.28, 6.36, 34.22], [6.0, 6.99, 34.23], [2.61, 10.41, 33.67], [-0.02, 9.7, 33.67], [4.35, 8.65, 33.21], [-1.75, 11.45, 33.19], [0.62, 12.43, 32.24], [1.94, 7.71, 32.28], [-0.36, 1.57, 31.58], [4.64, 6.67, 31.55], [-3.74, 4.99, 31.31], [1.27, 10.08, 31.3], [3.62, 9.39, 30.91], [-4.37, 7.37, 30.84], [0.04, 13.06, 29.8], [-0.75, 3.67, 30.02], [0.96, 1.92, 29.06], [4.95, 8.13, 29.15], [0.01, 2.9, 43.63], [2.58, 3.7, 43.62], [0.85, 5.42, 42.97], [-4.96, 7.94, 42.96], [-2.77, 9.09, 41.93], [-1.35, 4.26, 41.93], [2.97, 4.99, 41.2], [1.29, 3.3, 41.2], [-0.39, 8.37, 41.56], [-2.06, 6.68, 41.6], [0.25, 6.03, 40.54], [-4.37, 7.33, 40.54], [-3.42, 9.75, 39.58], [-0.7, 3.61, 39.58], [-1.69, 7.99, 39.17], [-2.43, 5.37, 39.17], [0.96, 1.94, 38.57], [1.62, 4.66, 38.57], [-4.03, 6.98, 38.05], [-0.09, 6.38, 38.05], [-1.05, 3.97, 37.16], [-3.07, 9.4, 37.16], [-2.06, 6.68, 36.41], [-0.39, 8.37, 36.41], [1.29, 3.3, 36.41], [2.96, 4.99, 36.41], [-4.74, 7.71, 35.67], [0.63, 5.66, 35.66], [-1.77, 4.7, 34.79], [-2.34, 8.66, 34.77], [-0.07, 2.97, 34.23], [2.66, 3.61, 34.22], [-0.73, 7.05, 33.68], [-3.37, 6.31, 33.68], [0.99, 5.29, 33.22], [-5.09, 8.06, 33.21], [-2.69, 9.05, 32.25], [-1.41, 4.34, 32.32], [2.95, 5.0, 31.57], [1.3, 3.28, 31.61], [-0.39, 8.38, 31.3], [-2.05, 6.68, 31.34], [0.29, 6.01, 30.88], [-1.08, 10.75, 30.78], [-3.4, 9.7, 29.86], [2.53, 7.11, 29.86], [4.16, 5.38, 29.02], [1.51, 4.69, 29.05]], "largest_force_eV_per_A": 0.051}, "notes_on_the_results": {"warnings": ["Alone, the slab of RuSb₂ has states deep in its gap, as a face that isn't fully reconstructed does. Its bare levels, the dipole and the work may therefore be far from a real surface's, and so may the line-up where the crystals hardly bond.", "The Fermi level has reached r²SCAN's own valence band, whose carriers hold it back, so the barriers are less sure. The edges are read just behind the relaxed atoms."]}, "run_times": ["structure search with the learned potential PET-MAD and D3 (192 atoms): 494 s on 16 vCPUs (AMD EPYC).", "r²SCAN+rVV10 potentials and edges of a bulk crystal in our DFT code (6 atoms): 5 s on 16 vCPUs (AMD EPYC).", "HSE06 band edges of a bulk crystal in our DFT code (6 atoms): 38 s on 16 vCPUs (Intel Xeon).", "r²SCAN+rVV10 relaxation of a slab in our DFT code, 3 runs (96 to 192 atoms): 232 to 529 s each on 16 vCPUs (Intel Xeon).", "r²SCAN+rVV10 single point of a slab in our DFT code (192 atoms): 485 s on 60 vCPUs (Intel Xeon).", "r²SCAN+rVV10 single point of a slab in our DFT code, 2 runs (96 atoms): 235 to 275 s each on 16 vCPUs (Intel Xeon)."]}